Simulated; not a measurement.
{"series": "Vacancies, alone or with a guest, diffusing along the coincidence interface of Al3Sc(111) with N-terminated TiN(111)", "what_changes": "the moving element", "about": "These values are gathered from the members' own records, and the series may have further members that aren't given here. A pair of members is compared in the methods that have both. The methods disagree on it if two put it in opposite orders, each by more than any stated margin, and it's otherwise too close to tell if one is within that margin. Signs are counted likewise. A percentage is null where the mean size is within the margin. Agreement between methods doesn't show that they're right.", "quantities": [{"quantity": "migration barrier in the easiest direction, in eV", "methods_and_checks": ["r²SCAN forms and saddles in the DFT code, from a learned potential's search, with the other methods as single points on those structures, scaled to their own lattices. They're at 0 K, with one defect in a small periodic cell. Each migration barrier counts from the lowest state in its own cell, so an interface that binds the mover can have a higher one than the crystal and still carry more. A migration barrier leaves out the cost of forming the defect. Antisites weren't sought beside a guest, while one of the host's own defects stands for any small group that was found with that atom less or more. Guests weren't tried inside the liner or cap. This sort missed its lab check, of activation energies along wires' interfaces. Differences between liners or caps were off by 0.39 eV, or 128% of their measured size. Real liners and caps are often amorphous, and ours are crystals."], "members": [{"member": "the Al vacancy", "r²SCAN": 1.28, "PBEsol": 1.28, "RPBE": 1.16}, {"member": "S in place of Al, with one Al vacancy", "r²SCAN": 1.59, "PBEsol": 1.4, "RPBE": 1.48}, {"member": "Cl in place of Al, with one Al vacancy", "r²SCAN": 1.98, "PBEsol": 2.11, "RPBE": 1.73}, {"member": "the Sc vacancy", "r²SCAN": 2.76, "PBEsol": 2.64, "RPBE": 2.41}], "agreement": {"margin": 0.05, "all methods": {"on_each_member's_sign": {"agree": 4, "disagree": 0}, "on_each_pair's_order": {"agree": 6, "disagree": 0}}, "PBEsol against r²SCAN": {"on_each_member's_sign": {"agree": 4, "disagree": 0}, "on_each_pair's_order": {"agree": 6, "disagree": 0}, "mean_difference": -0.045, "mean_absolute_difference_as_percent_of_the_mean_size": 5.8, "mean_absolute_difference_in_changes_between_members_as_percent_of_their_mean_size": 22.4}, "RPBE against r²SCAN": {"on_each_member's_sign": {"agree": 4, "disagree": 0}, "on_each_pair's_order": {"agree": 6, "disagree": 0}, "mean_difference": -0.207, "mean_absolute_difference_as_percent_of_the_mean_size": 10.9, "mean_absolute_difference_in_changes_between_members_as_percent_of_their_mean_size": 17.6}}}, {"quantity": "segregation energy of the lowest state, in eV (negative where it's bound)", "methods_and_checks": ["r²SCAN forms and saddles in the DFT code, from a learned potential's search, with the other methods as single points on those structures, scaled to their own lattices. They're at 0 K, with one defect in a small periodic cell. Each migration barrier counts from the lowest state in its own cell, so an interface that binds the mover can have a higher one than the crystal and still carry more. A migration barrier leaves out the cost of forming the defect. Antisites weren't sought beside a guest, while one of the host's own defects stands for any small group that was found with that atom less or more. Guests weren't tried inside the liner or cap. This sort missed its lab check, of activation energies along wires' interfaces. Differences between liners or caps were off by 0.39 eV, or 128% of their measured size. Real liners and caps are often amorphous, and ours are crystals. "], "members": [{"member": "the Al vacancy", "r²SCAN": -0.48, "PBEsol": -0.29, "RPBE": -0.47}, {"member": "S in place of Al, with one Al vacancy", "r²SCAN": -0.8, "PBEsol": -0.53, "RPBE": -0.73}, {"member": "Cl in place of Al, with one Al vacancy", "r²SCAN": -1.04, "PBEsol": -0.74, "RPBE": -0.85}, {"member": "the Sc vacancy", "r²SCAN": -0.48, "PBEsol": -0.26, "RPBE": -0.44}], "agreement": {"margin": 0.05, "all methods": {"on_each_member's_sign": {"agree": 4, "disagree": 0}, "on_each_pair's_order": {"agree": 5, "disagree": 0, "too_close_to_tell": 1}}, "PBEsol against r²SCAN": {"on_each_member's_sign": {"agree": 4, "disagree": 0}, "on_each_pair's_order": {"agree": 5, "disagree": 0, "too_close_to_tell": 1}, "mean_difference": 0.245, "mean_absolute_difference_as_percent_of_the_mean_size": 35.0, "mean_absolute_difference_in_changes_between_members_as_percent_of_their_mean_size": 19.0}, "RPBE against r²SCAN": {"on_each_member's_sign": {"agree": 4, "disagree": 0}, "on_each_pair's_order": {"agree": 5, "disagree": 0, "too_close_to_tell": 1}, "mean_difference": 0.0775, "mean_absolute_difference_as_percent_of_the_mean_size": 11.1, "mean_absolute_difference_in_changes_between_members_as_percent_of_their_mean_size": 28.5}}}, {"quantity": "migration barrier in the easiest direction less the perfect crystal's, in eV", "methods_and_checks": ["r²SCAN forms and saddles in the DFT code, from a learned potential's search, with the other methods as single points on those structures, scaled to their own lattices. They're at 0 K, with one defect in a small periodic cell. Each migration barrier counts from the lowest state in its own cell, so an interface that binds the mover can have a higher one than the crystal and still carry more. A migration barrier leaves out the cost of forming the defect. Antisites weren't sought beside a guest, while one of the host's own defects stands for any small group that was found with that atom less or more. Guests weren't tried inside the liner or cap. This sort missed its lab check, of activation energies along wires' interfaces. Differences between liners or caps were off by 0.39 eV, or 128% of their measured size. Real liners and caps are often amorphous, and ours are crystals."], "members": [{"member": "the Al vacancy", "r²SCAN": 0.23, "PBEsol": 0.29, "RPBE": 0.25}, {"member": "S in place of Al, with one Al vacancy", "r²SCAN": 0.18, "PBEsol": 0.05, "RPBE": 0.25}, {"member": "Cl in place of Al, with one Al vacancy", "r²SCAN": 0.39, "PBEsol": 0.6, "RPBE": 0.31}, {"member": "the Sc vacancy", "r²SCAN": -1.12, "PBEsol": -0.88, "RPBE": -0.82}], "agreement": {"margin": 0.05, "all methods": {"on_each_member's_sign": {"agree": 3, "disagree": 0, "too_close_to_tell": 1}, "on_each_pair's_order": {"agree": 5, "disagree": 0, "too_close_to_tell": 1}}, "PBEsol against r²SCAN": {"on_each_member's_sign": {"agree": 3, "disagree": 0, "too_close_to_tell": 1}, "on_each_pair's_order": {"agree": 5, "disagree": 0, "too_close_to_tell": 1}, "mean_difference": 0.095, "mean_absolute_difference_as_percent_of_the_mean_size": 33.3, "mean_absolute_difference_in_changes_between_members_as_percent_of_their_mean_size": 27.5}, "RPBE against r²SCAN": {"on_each_member's_sign": {"agree": 4, "disagree": 0}, "on_each_pair's_order": {"agree": 5, "disagree": 0, "too_close_to_tell": 1}, "mean_difference": 0.0775, "mean_absolute_difference_as_percent_of_the_mean_size": 24.5, "mean_absolute_difference_in_changes_between_members_as_percent_of_their_mean_size": 26.0}}}, {"quantity": "activation energy of that mover's dilute flux in the easiest direction less the perfect crystal's, in eV (with the segregation energy counted)", "methods_and_checks": ["r²SCAN forms and saddles in the DFT code, from a learned potential's search, with the other methods as single points on those structures, scaled to their own lattices. They're at 0 K, with one defect in a small periodic cell. Each migration barrier counts from the lowest state in its own cell, so an interface that binds the mover can have a higher one than the crystal and still carry more. A migration barrier leaves out the cost of forming the defect. Antisites weren't sought beside a guest, while one of the host's own defects stands for any small group that was found with that atom less or more. Guests weren't tried inside the liner or cap. This sort missed its lab check, of activation energies along wires' interfaces. Differences between liners or caps were off by 0.39 eV, or 128% of their measured size. Real liners and caps are often amorphous, and ours are crystals. "], "members": [{"member": "the Al vacancy", "r²SCAN": -0.25, "PBEsol": 0.0, "RPBE": -0.21}, {"member": "S in place of Al, with one Al vacancy", "r²SCAN": -0.62, "PBEsol": -0.49, "RPBE": -0.48}, {"member": "Cl in place of Al, with one Al vacancy", "r²SCAN": -0.65, "PBEsol": -0.14, "RPBE": -0.54}, {"member": "the Sc vacancy", "r²SCAN": -1.6, "PBEsol": -1.14, "RPBE": -1.26}], "agreement": {"margin": 0.05, "all methods": {"on_each_member's_sign": {"agree": 3, "disagree": 0, "too_close_to_tell": 1}, "on_each_pair's_order": {"agree": 5, "disagree": 1}}, "PBEsol against r²SCAN": {"on_each_member's_sign": {"agree": 3, "disagree": 0, "too_close_to_tell": 1}, "on_each_pair's_order": {"agree": 5, "disagree": 0, "too_close_to_tell": 1}, "mean_difference": 0.338, "mean_absolute_difference_as_percent_of_the_mean_size": 43.3, "mean_absolute_difference_in_changes_between_members_as_percent_of_their_mean_size": 33.1}, "RPBE against r²SCAN": {"on_each_member's_sign": {"agree": 4, "disagree": 0}, "on_each_pair's_order": {"agree": 5, "disagree": 0, "too_close_to_tell": 1}, "mean_difference": 0.158, "mean_absolute_difference_as_percent_of_the_mean_size": 20.2, "mean_absolute_difference_in_changes_between_members_as_percent_of_their_mean_size": 22.8}}}]}